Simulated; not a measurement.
{"reaction": "CoCl2 + N2H4 → Co(NH2NH)Cl + HCl", "what": "Protolysis in the gas: the NH2NH of N2H4 takes the place of Cl on Co, and that leaves with its H.", "about": "One reaction of two uncharged molecules in the gas. The first is a precursor for atomic layer or chemical vapour deposition, a fragment of one or the product of its earlier exchanges, and the other a co-reactant, etchant, by-product or radical that it may meet. Such reactions run where doses overlap, and are only analogues of those on a surface. The reaction was listed by rule, so the same pair may react faster in another way, and its molecules may never have been made. Each is taken as a monomer, though some, such as BH3 and many of Al's, dimerise. Formulas show which atoms are joined, and no multiple bonds.", "method": {"program": "PySCF 2.15.1, in Gaussian basis sets with density fitting. Elements beyond Kr have scalar-relativistic core potentials, and lighter ones no relativity.", "search": "The learned potential OrbMol-v2 searched each molecule's shapes, conformers and spins. It sought the path from random guesses with the bonds half made, and by drawing the free molecules together, and followed each saddle down on both sides. Isomers of one complex are taken to interconvert freely.", "structures": "The lowest few forms of each molecule and the lowest path's saddles were relaxed in ωB97X-D3(BJ), in def2-TZVP with def2-SVP on C and H. So were that path's intermediates, and the reactants' complex and the deepest one where the potential binds them by over 34 kJ/mol, in one whole spin. That functional also gave the harmonic vibrations (by finite differences), the dipoles, the Mayer bond orders and the Hirshfeld charges, whose free atoms are spherical, spin-restricted Hartree–Fock ones.", "energies": "Single points on those structures in def2-TZVPD, with no counterpoise correction. ωB97M-V is the main method, and each molecule has the spin that is lowest in it. Open shells are unrestricted, and so is a singlet saddle, pair's complex or molecule with a partly filled d shell, where ωB97X-D3(BJ) finds that lower. Those states were tested for stability only in that functional, from which the others start. The d⁰ molecules of Cr, Ru and Os were tested too, unless a doubt says otherwise, but are taken as open shells only where all four functionals prefer that by 8 kJ/mol or more, since exact exchange favours it. Other singlet molecules are restricted and untested. r²SCAN has no exact exchange, and usually puts barriers too low. Spin–orbit coupling is left out, but for the levels of free O, OH and halogen atoms, which are from separate first-order PBE0 runs in our DFT code.", "CCSD(T)": "On restricted Hartree–Fock orbitals with a frozen core, in def2-TZVPP, plus MP2's change on going to def2-QZVPP. It isn't extrapolated to a complete basis. Transition metals' outer s and p shells, and the d shells of Ga to Br and In to I, are correlated in these valence bases with no counterpoise correction, which overbinds their saddles and complexes (by up to 26 kJ/mol, or 39%, in a few tests in MP2).", "thermal_terms": "Ideal gases at 1 bar, of rigid rotors with unscaled harmonic vibrations, each in one conformer. The entropy of modes under about 100 cm⁻¹ is damped by Grimme's formula. All the methods share these terms.", "rates": "Transition-state theory from the free reactants over each saddle, with Eckart's tunnelling. That is in series with their meeting, as hard spheres 5 Å across, and with the products' parting, by detailed balance with such a meeting (or for a single product, with its falling apart at kT/h). They're forward rates, in the limit of high pressure, with any complex in a steady state. An error of 10 kJ/mol changes one eightfold at 300 °C. The shared entropies' error can be tenfold too, and isn't in the spread."}, "known_errors": ["Against measurements on small molecules, ωB97M-V missed three of our five marks. Its reaction enthalpies are off by 7 kJ/mol on average (8%) in 27 cases with no transition metal, which passed, and by 20 (24%) in 14 with one, which missed. Its 16 rates of abstraction are off threefold on average, which passed. Its 12 other rates are off twentyfold, and their changes between like cases by 106%, which missed. The worst are its only two of transition metals: Ti(NMe2)4 with NH3 is ten million times too slow, for no known reason, and Fe(CO)4 with H2, which changes spin, 20,000 times too fast. Its 20 activation energies are off by 7 kJ/mol (42%), which missed. In that order CCSD(T), which lacks that Ti case, is off by 6%, 16%, elevenfold, eightfold and 21%. Four more cases have no calculated rate. Nearly all the rates are of silanes and germanes, and none is of Mo, W, Ru, Rh or Ir, nor of an exchange between centres, a silylation, an addition to an oxo or a transfer of O.", "In 47 random cases with a rate, most of them small, a separate search from other random starts gave one over ten times higher in 1 (2%), by 300,000 times, and over ten times lower in 2.", "DFT refines only the potential's lowest saddle for a stage, unless that fails. "], "molecules": {"CoCl2": {"spin": "quartet", "reacting_bonds": ["Co–Cl 2.09 Å, order 1.13"], "charges_e": ["Co +0.44"], "dipole_D": 0.0, "symmetry_number": 2}, "N2H4": {"spin": "singlet", "reacting_bonds": ["H–N 1.02 Å, order 0.99"], "dipole_D": 2.04, "symmetry_number": 2}, "Co(NH2NH)Cl": {"spin": "quartet", "other_spins_over_it_kJ_mol": {"doublet": {"ωB97M-V": 39.9, "PW6B95-D3(BJ)": 35.8, "PBE0-D3(BJ)": 40.7, "r²SCAN-D4": 15.0}}, "reacting_bonds": ["Co–N 1.79 Å, order 0.87; summed over that group's 2 donor atoms, 1.19"], "charges_e": ["Co +0.37"], "dipole_D": 5.68, "symmetry_number": 1}, "HCl": {"spin": "singlet", "reacting_bonds": ["H–Cl 1.28 Å, order 0.99"], "dipole_D": 1.26, "symmetry_number": 1}}, "reaction_enthalpy_at_298_K_kJ_mol": {"ωB97M-V": 67.9, "PW6B95-D3(BJ)": 67.2, "PBE0-D3(BJ)": 67.1, "r²SCAN-D4": 55.1, "CCSD(T)": 62.2, "range": "12.8 kJ/mol, 20% of their mean size", "signs": "agree"}, "of_which_zero_point_kJ_mol": -16.0, "reaction_entropy_at_298_K_J_mol_K": 10.4, "ωB97M-V_reaction_free_energy_at_1_bar_kJ_mol": {"100 °C": 64.0, "200 °C": 62.8, "300 °C": 61.4, "400 °C": 59.9}, "paths": [{"whole_spin": "quartet", "tries": 72, "path": "The lowest found. A lower one may exist.", "stages": [{"no_barrier": "On the potential the free products can fall together into the reactants' complex with no barrier. ωB97X-D3(BJ) single points at 21 places on that approach, from +1 to -209 kJ/mol over those molecules in their lowest spins, show none over 4 kJ/mol, though one between two of them wouldn't show, and that functional and basis tend to bind more than ωB97M-V does."}], "lowest_complexes_found": [{"what": "the reactants' complex", "enthalpy_over_the_free_reactants_at_298_K_kJ_mol": {"ωB97M-V": -120.9, "PW6B95-D3(BJ)": -118.3, "PBE0-D3(BJ)": -124.6, "r²SCAN-D4": -123.9, "range": "6.3 kJ/mol, 5% of their mean size", "signs": "agree"}, "entropy_at_298_K_J_mol_K": -128.4, "parting": ["Co–Cl 2.17 Å, order 0.93", "H–N 1.02 Å, order 0.97"], "forming": ["Co–N 2.09 Å, order 0.45", "H–Cl 2.60 Å, order 0.05"], "charge_on_the_first_reactants_atoms_e": -0.26, "spin_on_them": 2.92}]}], "rates": {"no_saddle": "The methods enter only by the reaction's free energy, so their agreement says nothing of the rate's error.", "°C": [100, 200, 300, 400], "log10_rate_constant_cm3_per_molecule_and_s": {"ωB97M-V": [-18.3, -16.3, -14.9, -13.9], "PW6B95-D3(BJ)": [-18.3, -16.2, -14.8, -13.9], "PBE0-D3(BJ)": [-18.2, -16.2, -14.8, -13.8], "r²SCAN-D4": [-16.6, -14.9, -13.7, -12.9], "CCSD(T)": [-17.6, -15.6, -14.4, -13.5], "range": [1.7, 1.4, 1.2, 1.0]}, "ωB97M-V_log10_chance_per_collision": [-9.0, -7.0, -5.6, -4.7], "ωB97M-V_limited_at_300_°C_by": "the products' parting, so this is only a ceiling, and the need to line up can make the real rate far lower"}, "doubts": ["Some of these results are doubtful; see the notes after them."], "notes_on_the_results": {"doubts": ["At 100 °C and 1 bar a complex's free energy in ωB97M-V is 73 kJ/mol under both the free reactants' and the products'. So once collisions have cooled it the pair can be held there, and the products may come far more slowly than this rate, which counts only free reactants."]}, "run_times": ["search over shapes, conformers and spins, with the learned potential OrbMol-v2, 4 runs (2 to 7 atoms): 10 to 35 s each on 4 vCPUs (AMD EPYC, Intel Xeon).", "ωB97X-D3(BJ) relaxations and vibrations, and single points in four functionals, in PySCF, 2 runs (3 to 7 atoms): 1,022 to 1,761 s each on 16 vCPUs (AMD EPYC).", "ωB97X-D3(BJ) relaxations and vibrations, and single points in four functionals, in PySCF, 2 runs (2 to 6 atoms): 8 to 35 s each on 4 vCPUs (AMD EPYC).", "search for a reaction's path, with the learned potential OrbMol-v2 (9 atoms): 152 s on 16 vCPUs (AMD EPYC).", "ωB97X-D3(BJ) single points along a path, in PySCF (9 atoms): 1,705 s on 8 vCPUs (AMD EPYC).", "ωB97X-D3(BJ) relaxation of a complex, its vibrations, and single points in four functionals, in PySCF (9 atoms): 994 s on 8 vCPUs (AMD EPYC).", "CCSD(T) in a triple-zeta basis, and MP2 in that and a quadruple-zeta one, in PySCF, 2 runs (3 to 7 atoms): 379 to 1,395 s each on 8 vCPUs (AMD EPYC).", "CCSD(T) in a triple-zeta basis, and MP2 in that and a quadruple-zeta one, in PySCF, 2 runs (2 to 6 atoms): 4 to 22 s each on 4 vCPUs (AMD EPYC)."]}